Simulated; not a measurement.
{"material": "Cmc2₁ WP₂(010) on I-42m Ag₂ZnSnS₄(103)", "family": "metals on semiconductors and insulators", "design": {"substrate": "Ag2ZnSnS4", "film": "WP2", "fit": 1}, "method": "One abrupt interface between two stoichiometric slabs in vacuum, at 0 K, with the film strained to the substrate. Indices are on the axes of each space group's standard setting. Each crystal was relaxed beforehand in r²SCAN+rVV10 in VASP. The learned potential PET-MAD ranked its faces and endings, and with D3 chose the arrangement, and but for magnetic metals and some other magnets set the film's thinning and inner displacements and each slab's far face, which DFT holds as they are. r²SCAN+rVV10 in our DFT code (PAW, 480 eV, dipole correction) relaxed up to 6 Å on each side of the interface, and the same atoms of each slab alone, for up to three pairs of endings. The values are those of the pair with the highest work of separation less the cost of its two cuts, which is the potential's less what the bare slabs gain in DFT. Band edges are those of the unstrained bulk crystals in HSE06, plus any spin–orbit shift from r²SCAN in VASP, lined up by the atoms' potentials in each slab's middle, and followed to the interface along any field there.", "check_against_measurements": {"summary": "The barriers were compared with published measurements on 249 pairs, whatever face was measured and with a pair's two barriers related by its measured gap, and were 0.45 eV off for electrons and 0.53 for holes (root mean square), with the largest misses on wide gaps. Their differences between two substrates under one metal beat predicting none, though for electrons only narrowly without the gaps of over 5 eV, but those between two metals on one substrate didn't: they were 0.44 eV off against 0.38, though 70% of those measured at 0.2 eV or more had the right sign. The works were compared with those of 62 pairs, mostly from liquid drops on ceramics or glass and then raised by 28% (the median by which the solid metals' calculated surface energies exceed their liquids' measured surface tensions), and were 0.76 J/m² too high on average, most of all on nitrides, SiC and diamond, and their differences were worse than predicting none (1.04 against 0.54 J/m²). The dipole is unchecked. Where two metals' barriers were calculated to differ by 0.65 eV or more, the measured difference was typically a third of that, so a ranking of metals is the calculation's, and may not hold in real contacts. The 25 electron barriers that were calculated at 0.6 eV or less, with 1.5 eV or more for holes, were 0.5 eV too low on average. About a fifth of the library was added after this comparison: most of its magnets, ordered alloys and semimetals, every crystal of over 24 atoms, and those with Pr, Nd or a noble gas. Eleven electron barriers with those metals, seven of them Cr's, were then 0.77 eV off, or 0.43 without Cr on BN, which was 2.2 eV too low. Three more were stopped unfinished.", "properties": {"electron barrier": {"bar": "missed, with an error in a change of substrate of 0.63 eV, against a bar of 0.40 and 1.31 for predicting no change", "least_change_taken_as_resolved": "0.65 eV"}, "hole barrier": {"bar": "missed, with an error in a change of substrate of 0.80 eV, against a bar of 0.40 and 1.71 for predicting no change", "least_change_taken_as_resolved": "0.8 eV"}}, "failed": {"a barrier's change between two metals on one substrate": "an error of 0.44 eV, against a bar of 0.40 and 0.38 for predicting no change", "work of separation": "an error in a change of 1.04 J/m², against a bar of 0.45 and 0.54 for predicting no change"}}, "known_limit": "Against measurements of liquid metals on crystals with a gap, this method's works of separation did worse than predicting no change. They are those of ideal, clean faces, and can be many times the measured ones, above all on diamond, SiC and nitrides. Our DFT code often warns that a k-mesh, which is shifted off Γ, lacks the crystal's symmetry. For 107 bulk crystals with that warning, the HSE06 gaps were within 0.1 eV of VASP's. Its effect on the slabs is untested.", "warnings": ["Nothing tests how far the two crystals would react in time, or whether this interface could be grown. Other faces, endings or oxygen contents can give very different values."], "caution": "Some of these results are doubtful; see the notes after them.", "substrate": {"formula": "Ag2ZnSnS4", "space_group": "I-42m", "lattice_lengths_A": [5.451, 5.451, 12.152], "face": "(103)", "cells_in_the_ending": 1, "outer_planes_before_relaxing": "SnS, S at 0.6 Å, Ag at 1.1 Å, S at 1.6 Å", "on_the_relaxed_bare_face": "each element's outermost atom lies at a depth of 0.0 Å for S, 0.9 Å for Sn, 1.6 Å for Ag and 1.8 Å for Zn", "hse06_gap_eV": 1.32, "r2scan_rvv10_gap_without_spin_orbit_coupling_eV": 0.64, "spin_orbit_coupling_included": true, "bare_ionisation_energy_eV": 6.16, "bare_electron_affinity_eV": 4.83}, "film": {"formula": "WP2", "space_group": "Cmc2_1", "lattice_lengths_A": [3.172, 11.144, 4.972], "face": "(010)", "cells_in_the_ending": 1, "outer_planes_before_relaxing": "P, WP at 1.3 Å", "on_the_relaxed_bare_face": "each element's outermost atom lies at a depth of 0.0 Å for P and 1.3 Å for W", "note": "The lattice lengths are the unstrained crystal's, and the bare levels the strained film's.", "bare_work_function_eV": 4.97}, "fit": "7 cells of WP₂(010) on 2 of Ag₂ZnSnS₄(103), with [10-2] along [3-1-1], in 111.0 Å² and 238 atoms; the film is strained by +5.0% and −4.2% in the plane and +0.1% along its normal", "values": {"electron_barrier_eV": 0.21, "hole_barrier_eV": 1.11, "work_of_separation_J_per_m2": 0.94, "shortest_distance_across_A": 2.06, "interface_dipole_eV": -0.08}, "standard_errors": {"electron_barrier_eV": 0.2, "hole_barrier_eV": 0.2, "interface_dipole_eV": 0.2}, "definitions": {"electron_barrier_eV": "The substrate's conduction edge less the Fermi level.", "hole_barrier_eV": "The Fermi level less the substrate's valence edge.", "work_of_separation_J_per_m2": "The energy to part the interface into two relaxed slabs, with the film still strained.", "shortest_distance_across_A": "The shortest distance between an atom of the substrate and one of the film.", "interface_dipole_eV": "How far joining raises the film's levels against the substrate's, from where a common vacuum level puts them.", "standard_errors": "Rough allowances for tied endings, a field in a slab, charge in r²SCAN's bands or a semimetal's gap on the k-mesh. They aren't statistical, and leave out the method's own error."}, "search": ["the learned potential PET-MAD, with D3's dispersion, relaxed 32 placings of 2 pairs of endings, and has a work of separation of 0.99 J/m² for this one", "Ag₂ZnSnS₄ ends, before relaxing and in one cell of its face, in SnS, S at 0.6 Å, Ag at 1.1 Å, S at 1.6 Å", "WP₂ ends, before relaxing and in one cell of its face, in P, WP at 1.3 Å"], "other_endings": ["in the same DFT with Ag₂ZnSnS₄ ending in Ag, S at 0.5 Å, Zn at 0.8 Å, S at 1.1 Å, which ranks 0.09 J/m² behind: electron barrier 0.28 eV, hole barrier 1.04 eV, dipole −0.06 eV and work of separation 0.85 J/m², with a bare ionisation energy of 6.07 eV for Ag₂ZnSnS₄ and P–S nearest across (its joined cell's furthest atom, of Ag, moved 1.56 Å; less sure, for charge in r²SCAN's own bands and a rearranged joined cell)"], "bonding": "shortest distance across 2.06 Å (P–S, the film's atom first); contacts within 1.17 times their covalent radii and 0.7 Å of both atoms' shortest: P–S 1.8 per nm² at 2.06–2.17 Å, P–Ag 1.8 per nm² at 2.46–2.55 Å, P–Sn 0.9 per nm² at 2.52 Å, W–S 1.8 per nm² at 2.60–2.66 Å, W–Sn 0.9 per nm² at 2.81 Å", "structure": {"cell_A": [[2.725, 10.186, 0.0], [-10.901, 0.0, 0.0], [0.0, 0.0, 51.84]], "symbols": "Ag S Zn S Ag S Sn S Ag S Zn S Ag S Sn S Ag S Zn S Ag S Sn S Ag S Zn S Ag S Sn S Ag S Zn S Ag S Sn S Ag S Zn S Ag S Sn S Ag S Zn S Ag S Sn S Ag S Zn S Ag S Sn S Ag S Zn S Ag S Sn S Ag S Zn S Ag S Sn S Ag S Zn S Ag S Sn S Ag S Zn S Ag S Sn S Ag S Zn S Ag S Sn S Ag S Zn S Ag S Sn S P W P P W P P W P P W P P W P P W P P W P P W P P W P P W P P W P P W P P W P P W P P W P P W P P W P P W P P W P P W P P W P P W P P W P P W P P W P P W P P W P P W P P W P P W P P W P P W P P W P P W P P W P P W P P W P P W P P W P P W P P W P P W P", "substrate_atoms": 112, "positions_from_the_learned_potential_A": [[-2.83, 3.3, 7.15], [-4.42, 1.69, 6.55], [-5.95, 10.04, 7.4], [-6.8, 8.09, 6.87], [-5.37, 6.88, 8.28], [-1.18, 4.33, 8.43], [-5.56, 2.15, 8.66], [-1.43, 0.12, 8.88], [-2.36, 8.37, 9.15], [-3.88, 6.3, 10.05], [-2.71, 4.3, 10.25], [-4.04, 2.41, 10.56], [-2.71, 0.29, 11.05], [-6.85, 8.45, 11.6], [-5.45, 6.5, 11.89], [-1.4, 4.54, 12.17], [-5.45, 2.5, 12.7], [-1.33, 0.4, 13.18], [-2.73, 8.68, 13.51], [-4.05, 6.78, 13.84], [-2.73, 4.69, 14.32], [-4.12, 2.64, 14.85], [-2.73, 0.69, 15.14], [-6.85, 8.92, 15.43], [-5.45, 6.87, 15.95], [-1.33, 4.77, 16.43], [-5.45, 2.87, 16.76], [-1.33, 0.97, 17.09], [-2.73, 9.06, 17.57], [-4.12, 7.02, 18.1], [-2.73, 5.06, 18.39], [-4.12, 3.11, 18.68], [-2.73, 1.06, 19.2], [-6.78, 9.15, 19.68], [-5.45, 7.25, 20.01], [-6.78, 5.35, 20.34], [-5.45, 3.25, 20.83], [-1.4, 1.2, 21.35], [-2.73, 9.44, 21.64], [-4.12, 7.48, 21.93], [-2.73, 5.44, 22.45], [-4.05, 3.34, 22.93], [-2.74, 1.42, 23.26], [-6.86, 9.83, 23.65], [-5.78, 7.59, 23.84], [-6.9, 5.55, 24.62], [-5.42, 3.65, 24.88], [-1.54, 1.7, 25.28], [-2.51, 10.01, 26.16], [-3.89, 7.83, 25.63], [-2.8, 5.84, 26.17], [-4.15, 4.15, 26.84], [-2.85, 1.91, 27.48], [-6.4, 10.15, 27.65], [-5.19, 7.97, 27.6], [-6.92, 6.42, 28.3], [-8.28, 3.3, 7.15], [-9.87, 1.69, 6.55], [-0.5, 10.04, 7.4], [-1.35, 8.09, 6.87], [0.08, 6.88, 8.28], [-6.63, 4.33, 8.43], [-0.1, 2.15, 8.66], [-6.88, 0.12, 8.88], [-7.81, 8.37, 9.15], [1.57, 6.3, 10.05], [-8.16, 4.3, 10.25], [-9.49, 2.41, 10.56], [-8.16, 0.29, 11.05], [-1.4, 8.45, 11.6], [0.0, 6.5, 11.89], [-6.85, 4.54, 12.17], [0.0, 2.5, 12.7], [-6.78, 0.4, 13.18], [-8.18, 8.68, 13.51], [1.4, 6.78, 13.84], [-8.18, 4.69, 14.32], [-9.57, 2.64, 14.85], [-8.18, 0.69, 15.14], [-1.4, 8.92, 15.43], [0.0, 6.87, 15.95], [-6.78, 4.77, 16.43], [0.0, 2.87, 16.76], [-6.78, 0.97, 17.09], [-8.18, 9.06, 17.57], [1.33, 7.02, 18.1], [-8.18, 5.06, 18.39], [-9.57, 3.11, 18.68], [-8.18, 1.06, 19.2], [-1.33, 9.15, 19.68], [0.0, 7.25, 20.01], [-1.33, 5.35, 20.34], [0.0, 3.25, 20.83], [-6.85, 1.2, 21.35], [-8.18, 9.44, 21.64], [1.33, 7.48, 21.93], [-8.18, 5.44, 22.45], [-9.5, 3.34, 22.93], [-8.15, 1.46, 23.29], [-1.42, 9.79, 23.67], [-0.11, 7.71, 24.02], [-1.27, 5.54, 24.48], [0.03, 3.54, 24.92], [-6.8, 1.69, 25.3], [-8.22, 10.0, 25.94], [1.55, 7.77, 25.92], [-8.32, 5.75, 26.47], [-9.64, 3.9, 26.93], [-7.38, 2.78, 27.53], [-1.29, 9.71, 28.31], [0.66, 8.17, 28.14], [-1.16, 6.22, 27.84], [-2.57, 4.78, 45.29], [-3.25, 6.7, 43.91], [-0.86, 7.67, 43.94], [-2.21, 5.45, 42.17], [-1.88, 3.05, 41.99], [-1.29, 6.83, 40.79], [-1.29, 3.88, 39.66], [-1.88, 5.96, 38.5], [0.52, 6.91, 38.22], [-0.85, 4.73, 36.66], [-3.24, 3.78, 36.38], [0.07, 6.06, 35.22], [-2.65, 4.64, 34.11], [-3.23, 6.69, 32.9], [-0.83, 7.67, 32.62], [-2.31, 5.33, 31.03], [-1.9, 2.98, 31.01], [-1.27, 6.77, 29.82], [0.16, 3.32, 45.29], [-0.52, 5.24, 43.91], [-9.04, 6.21, 43.94], [0.51, 4.0, 42.17], [-10.05, 1.6, 41.99], [-9.46, 5.37, 40.79], [-9.47, 2.42, 39.66], [0.85, 4.51, 38.5], [-7.66, 5.46, 38.22], [-9.02, 3.28, 36.66], [-0.52, 2.33, 36.38], [-8.11, 4.61, 35.22], [0.08, 3.2, 34.12], [-0.53, 5.24, 32.9], [-9.0, 6.18, 32.63], [0.47, 4.01, 31.0], [-10.06, 1.63, 31.03], [-9.41, 5.39, 29.63], [0.16, 9.14, 45.29], [-3.25, 0.87, 43.91], [-0.86, 1.85, 43.94], [0.51, 9.82, 42.17], [0.85, 7.42, 41.99], [-1.29, 1.01, 40.79], [1.43, 8.24, 39.66], [-1.88, 0.14, 38.5], [-10.39, 1.09, 38.22], [1.88, 9.1, 36.66], [-0.52, 8.15, 36.38], [-10.83, 0.24, 35.22], [0.08, 8.99, 34.07], [-3.22, 0.86, 32.9], [-0.84, 1.8, 32.77], [0.59, 9.91, 30.98], [0.85, 7.44, 30.85], [-1.15, 1.15, 29.57], [-8.02, 1.87, 45.29], [-8.7, 3.79, 43.91], [-6.31, 4.76, 43.94], [-7.66, 2.54, 42.17], [-7.33, 0.14, 41.99], [-6.74, 3.92, 40.79], [-6.74, 0.97, 39.66], [-7.33, 3.05, 38.5], [-4.93, 4.0, 38.22], [-6.3, 1.82, 36.66], [-8.69, 0.87, 36.38], [-5.38, 3.15, 35.22], [-8.09, 1.74, 34.12], [-8.69, 3.8, 32.9], [-6.34, 4.73, 32.69], [-7.69, 2.55, 31.04], [-7.32, 0.15, 31.01], [-6.65, 3.84, 29.62], [-8.02, 7.69, 45.29], [2.2, 9.61, 43.91], [-9.04, 0.39, 43.94], [-7.66, 8.36, 42.17], [-7.33, 5.96, 41.99], [-6.74, 9.74, 40.79], [-6.74, 6.79, 39.66], [-7.33, 8.87, 38.5], [-4.93, 9.82, 38.22], [-6.3, 7.64, 36.66], [-8.69, 6.69, 36.38], [-5.38, 8.97, 35.22], [-8.1, 7.53, 34.07], [2.23, 9.58, 32.87], [-8.99, 0.34, 32.75], [-7.67, 8.34, 30.95], [-7.32, 5.94, 30.79], [-6.63, 9.96, 29.75], [-5.29, 0.41, 45.29], [-5.97, 2.33, 43.91], [-3.58, 3.3, 43.94], [-4.94, 1.09, 42.17], [-1.88, 8.87, 41.99], [-4.01, 2.46, 40.79], [-1.29, 9.7, 39.66], [-4.6, 1.6, 38.5], [-2.21, 2.55, 38.22], [-3.57, 0.37, 36.66], [-3.24, 9.6, 36.38], [-2.66, 1.7, 35.22], [-5.36, 0.26, 34.09], [-5.96, 2.32, 32.92], [-3.59, 3.25, 32.76], [-4.95, 1.14, 31.02], [-1.83, 8.93, 30.75], [-3.93, 2.56, 29.69], [-5.29, 6.23, 45.29], [-5.97, 8.15, 43.91], [-3.58, 9.12, 43.94], [-4.94, 6.91, 42.17], [-4.6, 4.51, 41.99], [-4.01, 8.28, 40.79], [-4.02, 5.33, 39.66], [-4.6, 7.42, 38.5], [-2.21, 8.37, 38.22], [-3.57, 6.19, 36.66], [-5.97, 5.24, 36.38], [-2.66, 7.52, 35.22], [-5.39, 6.1, 34.09], [-5.98, 8.13, 32.87], [-3.49, 9.07, 32.67], [-4.93, 6.86, 31.03], [-4.64, 4.45, 30.98], [-3.98, 8.38, 29.75]], "relaxed_positions_A": [[-2.83, 3.3, 7.15], [-4.42, 1.69, 6.55], [-5.95, 10.04, 7.4], [-6.8, 8.09, 6.87], [-5.37, 6.88, 8.28], [-1.18, 4.33, 8.43], [-5.56, 2.15, 8.66], [-1.43, 0.12, 8.88], [-2.36, 8.37, 9.15], [-3.88, 6.3, 10.05], [-2.71, 4.3, 10.25], [-4.04, 2.41, 10.56], [-2.71, 0.29, 11.05], [-6.85, 8.45, 11.6], [-5.45, 6.5, 11.89], [-1.4, 4.54, 12.17], [-5.45, 2.5, 12.7], [-1.33, 0.4, 13.18], [-2.73, 8.68, 13.51], [-4.05, 6.78, 13.84], [-2.73, 4.69, 14.32], [-4.12, 2.64, 14.85], [-2.73, 0.69, 15.14], [-6.85, 8.92, 15.43], [-5.45, 6.87, 15.95], [-1.33, 4.77, 16.43], [-5.45, 2.87, 16.76], [-1.33, 0.97, 17.09], [-2.73, 9.06, 17.57], [-4.12, 7.02, 18.1], [-2.73, 5.06, 18.39], [-4.12, 3.11, 18.68], [-2.73, 1.06, 19.2], [-6.78, 9.15, 19.68], [-5.45, 7.25, 20.01], [-6.78, 5.35, 20.34], [-5.45, 3.25, 20.83], [-1.4, 1.2, 21.35], [-2.73, 9.44, 21.64], [-4.12, 7.48, 21.93], [-2.73, 5.44, 22.45], [-4.05, 3.34, 22.93], [-2.73, 1.42, 23.27], [-6.82, 9.82, 23.62], [-5.71, 7.61, 23.9], [-6.91, 5.57, 24.62], [-5.42, 3.69, 24.88], [-1.59, 1.68, 25.31], [-2.5, 10.06, 26.08], [-3.82, 7.82, 25.67], [-2.75, 5.83, 26.22], [-4.16, 4.15, 26.86], [-3.21, 1.75, 27.39], [-6.41, 10.14, 27.63], [-5.19, 7.98, 27.59], [-6.99, 6.53, 28.3], [-8.28, 3.3, 7.15], [-9.87, 1.69, 6.55], [-0.5, 10.04, 7.4], [-1.35, 8.09, 6.87], [0.08, 6.88, 8.28], [-6.63, 4.33, 8.43], [-0.1, 2.15, 8.66], [-6.88, 0.12, 8.88], [-7.81, 8.37, 9.15], [1.57, 6.3, 10.05], [-8.16, 4.3, 10.25], [-9.49, 2.41, 10.56], [-8.16, 0.29, 11.05], [-1.4, 8.45, 11.6], [0.0, 6.5, 11.89], [-6.85, 4.54, 12.17], [0.0, 2.5, 12.7], [-6.78, 0.4, 13.18], [-8.18, 8.68, 13.51], [1.4, 6.78, 13.84], [-8.18, 4.69, 14.32], [-9.57, 2.64, 14.85], [-8.18, 0.69, 15.14], [-1.4, 8.92, 15.43], [0.0, 6.87, 15.95], [-6.78, 4.77, 16.43], [0.0, 2.87, 16.76], [-6.78, 0.97, 17.09], [-8.18, 9.06, 17.57], [1.33, 7.02, 18.1], [-8.18, 5.06, 18.39], [-9.57, 3.11, 18.68], [-8.18, 1.06, 19.2], [-1.33, 9.15, 19.68], [0.0, 7.25, 20.01], [-1.33, 5.35, 20.34], [0.0, 3.25, 20.83], [-6.85, 1.2, 21.35], [-8.18, 9.44, 21.64], [1.33, 7.48, 21.93], [-8.18, 5.44, 22.45], [-9.5, 3.34, 22.93], [-8.12, 1.48, 23.3], [-1.42, 9.79, 23.65], [-0.1, 7.71, 24.03], [-1.27, 5.52, 24.48], [0.01, 3.5, 24.91], [-6.81, 1.73, 25.31], [-8.16, 9.98, 25.81], [1.53, 7.77, 25.94], [-8.34, 5.72, 26.48], [-9.67, 3.87, 26.92], [-7.45, 2.75, 27.6], [-1.32, 9.67, 28.28], [0.72, 8.2, 28.17], [-1.12, 6.14, 27.91], [-2.55, 4.79, 45.31], [-3.24, 6.71, 43.94], [-0.85, 7.68, 43.96], [-2.2, 5.47, 42.19], [-1.87, 3.07, 42.02], [-1.28, 6.84, 40.81], [-1.28, 3.89, 39.69], [-1.86, 5.98, 38.52], [0.53, 6.93, 38.24], [-0.83, 4.74, 36.69], [-3.23, 3.79, 36.41], [0.08, 6.08, 35.24], [-2.63, 4.64, 34.14], [-3.23, 6.7, 32.93], [-0.84, 7.69, 32.64], [-2.26, 5.38, 31.14], [-1.88, 3.01, 30.97], [-1.27, 6.78, 29.86], [0.17, 3.34, 45.31], [-0.51, 5.25, 43.94], [-9.02, 6.23, 43.96], [0.53, 4.01, 42.19], [-10.04, 1.61, 42.02], [-9.45, 5.39, 40.81], [-9.46, 2.44, 39.69], [0.86, 4.52, 38.52], [-7.65, 5.47, 38.24], [-9.01, 3.29, 36.69], [-0.5, 2.34, 36.41], [-8.1, 4.62, 35.24], [0.09, 3.2, 34.14], [-0.5, 5.26, 32.92], [-8.97, 6.21, 32.65], [0.54, 4.05, 31.06], [-10.02, 1.65, 31.02], [-9.39, 5.41, 29.63], [0.17, 9.16, 45.31], [-3.24, 0.89, 43.94], [-0.85, 1.86, 43.96], [0.53, 9.83, 42.19], [0.86, 7.43, 42.02], [-1.28, 1.02, 40.81], [1.44, 8.26, 39.69], [-1.86, 0.15, 38.52], [-10.37, 1.11, 38.24], [1.89, 9.11, 36.69], [-0.5, 8.16, 36.41], [-10.82, 0.25, 35.24], [0.08, 9.0, 34.11], [-3.24, 0.88, 32.93], [-0.82, 1.82, 32.75], [0.59, 9.9, 31.06], [0.85, 7.45, 30.88], [-1.13, 1.1, 29.62], [-8.01, 1.88, 45.31], [-8.69, 3.8, 43.94], [-6.3, 4.77, 43.96], [-7.65, 2.56, 42.19], [-7.32, 0.16, 42.02], [-6.73, 3.93, 40.81], [-6.73, 0.98, 39.69], [-7.32, 3.07, 38.52], [-4.92, 4.02, 38.24], [-6.28, 1.83, 36.69], [-8.68, 0.88, 36.41], [-5.37, 3.17, 35.24], [-8.09, 1.74, 34.15], [-8.67, 3.82, 32.93], [-6.29, 4.75, 32.69], [-7.66, 2.59, 31.09], [-7.35, 0.18, 31.0], [-6.65, 3.85, 29.65], [-8.01, 7.7, 45.31], [2.21, 9.62, 43.94], [-9.02, 0.41, 43.96], [-7.65, 8.38, 42.19], [-7.32, 5.98, 42.02], [-6.73, 9.75, 40.81], [-6.73, 6.8, 39.69], [-7.32, 8.89, 38.52], [-4.92, 9.84, 38.24], [-6.28, 7.66, 36.69], [-8.68, 6.7, 36.41], [-5.37, 8.99, 35.24], [-8.08, 7.54, 34.11], [2.21, 9.6, 32.91], [-8.99, 0.37, 32.75], [-7.64, 8.37, 31.03], [-7.32, 5.95, 30.81], [-6.65, 9.95, 29.77], [-5.28, 0.43, 45.31], [-5.96, 2.34, 43.94], [-3.57, 3.32, 43.96], [-4.92, 1.1, 42.19], [-1.87, 8.89, 42.02], [-4.0, 2.48, 40.81], [-1.28, 9.71, 39.69], [-4.59, 1.61, 38.52], [-2.2, 2.56, 38.24], [-3.56, 0.38, 36.69], [-3.23, 9.62, 36.41], [-2.65, 1.71, 35.24], [-5.37, 0.27, 34.12], [-5.97, 2.35, 32.94], [-3.56, 3.28, 32.75], [-4.95, 1.15, 31.09], [-1.88, 8.93, 30.78], [-3.9, 2.53, 29.73], [-5.28, 6.25, 45.31], [-5.96, 8.16, 43.94], [-3.57, 9.14, 43.96], [-4.92, 6.92, 42.19], [-4.59, 4.52, 42.02], [-4.0, 8.3, 40.81], [-4.01, 5.35, 39.69], [-4.59, 7.43, 38.52], [-2.2, 8.38, 38.24], [-3.56, 6.2, 36.69], [-5.95, 5.25, 36.41], [-2.65, 7.53, 35.24], [-5.37, 6.1, 34.12], [-5.97, 8.15, 32.91], [-3.53, 9.1, 32.68], [-4.93, 6.87, 31.09], [-4.6, 4.46, 30.95], [-4.02, 8.36, 29.79]], "largest_force_eV_per_A": 0.071}, "notes_on_the_results": {"warnings": ["The Fermi level has reached r²SCAN's own conduction band, whose carriers hold it back, so the barriers are less sure. The edges are read just behind the relaxed atoms.", "The joined cell has rearranged, moving an atom of Ag in Ag₂ZnSnS₄ by 1.2 Å, and another search could end elsewhere."]}, "run_times": ["structure search with the learned potential PET-MAD and D3 (238 atoms): 412 s on 16 vCPUs (AMD EPYC).", "r²SCAN+rVV10 potentials and edges of a bulk crystal in our DFT code (8 atoms): 5 s on 16 vCPUs (AMD EPYC).", "HSE06 band edges of a bulk crystal in our DFT code (8 atoms): 12 s on 16 vCPUs (AMD EPYC).", "r²SCAN+rVV10 relaxation of a slab in our DFT code, 5 runs (112 to 238 atoms): 118 to 1,668 s each on 16 vCPUs (Intel Xeon).", "r²SCAN+rVV10 single point of a slab in our DFT code, 2 runs (238 atoms): 631 to 636 s each on 60 vCPUs (Intel Xeon).", "r²SCAN+rVV10 single point of a slab in our DFT code, 3 runs (112 to 126 atoms): 184 to 195 s each on 16 vCPUs (Intel Xeon)."]}